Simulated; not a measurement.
{"material": "P6₃mc BeO(11-20) on F-43m AlSb(110)", "family": "junctions of semiconductors and insulators", "design": {"substrate": "AlSb", "film": "BeO", "fit": 1}, "method": "One abrupt interface between two stoichiometric slabs in vacuum, at 0 K, with the film strained to the substrate. Indices are on the axes of each space group's standard setting. Each crystal was relaxed beforehand in r²SCAN+rVV10 in VASP. The learned potential PET-MAD ranked its faces and endings, and with D3 chose the arrangement, and but for magnetic metals and some other magnets set the film's thinning and inner displacements and each slab's far face, which DFT holds as they are. r²SCAN+rVV10 in our DFT code (PAW, 480 eV, dipole correction) relaxed up to 6 Å on each side of the interface, and the same atoms of each slab alone, for up to three pairs of endings. The values are those of the pair with the highest work of separation less the cost of its two cuts, which is the potential's less what the bare slabs gain in DFT. Band edges are those of the unstrained bulk crystals in HSE06, plus any spin–orbit shift from r²SCAN in VASP, lined up by the atoms' potentials in each slab's middle, and followed to the interface along any field there.", "check_against_measurements": {"summary": "The valence offsets were compared with published measurements on 103 pairs, whatever face was measured, and the conduction offsets on 40, many of them derived from measured gaps. They were 0.91 and 0.93 eV off (root mean square). Half of the valence offsets were within 0.38 eV, but 19 missed by over 1 eV, and the worst by 3.9 eV. Sorted afterwards, those with a face that is said to be made neutral by a partly filled plane, or with a warning of a field, did no better than predicting no change, and those with a gap of over 6 eV were about 1.2 eV off. The work and the dipole are unchecked. About a fifth of the library was added after this comparison: most of its magnets, ordered alloys and semimetals, every crystal of over 24 atoms, and those with Pr, Nd or a noble gas.", "properties": {"valence offset": {"bar": "missed, with a mean error in a change of 0.92 eV, against a bar of 0.35 and 1.76 for predicting no change", "least_change_taken_as_resolved": "0.95 eV"}, "conduction offset": {"bar": "missed, with a mean error in a change of 0.70 eV, against a bar of 0.35 and 1.42 for predicting no change", "least_change_taken_as_resolved": "0.95 eV"}}}, "known_limit": "Our DFT code often warns that a k-mesh, which is shifted off Γ, lacks the crystal's symmetry. For 107 bulk crystals with that warning, the HSE06 gaps were within 0.1 eV of VASP's. Its effect on the slabs is untested.", "warnings": ["Nothing tests how far the two crystals would react in time, or whether this interface could be grown. Other faces, endings or oxygen contents can give very different values."], "substrate": {"formula": "AlSb", "space_group": "F-43m", "lattice_lengths_A": [6.165, 6.165, 6.165], "face": "(110)", "cells_in_the_ending": 1, "outer_planes_before_relaxing": "AlSb, AlSb at 2.2 Å", "on_the_relaxed_bare_face": "each element's outermost atom lies at a depth of 0.0 Å for Sb and 0.8 Å for Al", "hse06_gap_eV": 1.55, "r2scan_rvv10_gap_without_spin_orbit_coupling_eV": 1.45, "spin_orbit_coupling_included": true, "bare_ionisation_energy_eV": 5.07, "bare_electron_affinity_eV": 3.52}, "film": {"formula": "BeO", "space_group": "P6_3mc", "lattice_lengths_A": [2.689, 2.689, 4.366], "face": "(11-20)", "cells_in_the_ending": 1, "outer_planes_before_relaxing": "Be₂O₂, Be₂O₂ at 1.3 Å, Be₂O₂ at 2.7 Å", "on_the_relaxed_bare_face": "each element's outermost atom lies at a depth of 0.0 Å for O and 0.2 Å for Be", "note": "The lattice lengths are the unstrained crystal's, and the bare levels the strained film's.", "hse06_gap_eV": 9.59, "r2scan_rvv10_gap_without_spin_orbit_coupling_eV": 8.51, "spin_orbit_coupling_included": false, "bare_ionisation_energy_eV": 8.53, "bare_electron_affinity_eV": -1.06}, "fit": "4 cells of BeO(11-20) on 3 of AlSb(110), with [0001] along [1-10], in 80.6 Å² and 258 atoms; the film is strained by −0.2% and −0.7% in the plane and +0.4% along its normal", "values": {"valence_offset_eV": -4.59, "conduction_offset_eV": 3.45, "work_of_separation_J_per_m2": 0.02, "shortest_distance_across_A": 2.04, "interface_dipole_eV": -1.13, "alignment": "straddling (type I), with the lower conduction edge in AlSb and the higher valence edge in AlSb"}, "standard_errors": {}, "definitions": {"valence_offset_eV": "The film's valence edge less the substrate's.", "conduction_offset_eV": "The film's conduction edge less the substrate's.", "work_of_separation_J_per_m2": "The energy to part the interface into two relaxed slabs, with the film still strained.", "shortest_distance_across_A": "The shortest distance between an atom of the substrate and one of the film.", "interface_dipole_eV": "How far joining raises the film's levels against the substrate's, from where a common vacuum level puts them."}, "search": ["the learned potential PET-MAD, with D3's dispersion, relaxed 32 placings, and has a work of separation of 0.23 J/m² for this one", "AlSb ends, before relaxing and in one cell of its face, in AlSb, AlSb at 2.2 Å", "BeO ends, before relaxing and in one cell of its face, in Be₂O₂, Be₂O₂ at 1.3 Å, Be₂O₂ at 2.7 Å"], "other_endings": [], "bonding": "shortest distance across 2.04 Å (O–Al, the film's atom first); contacts within 1.17 times their covalent radii and 0.7 Å of both atoms' shortest: O–Al 2.5 per nm² at 2.04–2.07 Å, Be–Sb 1.2 per nm² at 2.69 Å", "structure": {"cell_A": [[4.359, 0.0, 0.0], [0.0, 18.496, 0.0], [0.0, 0.0, 53.76]], "symbols": "Al Sb Al Sb Al Sb Al Sb Al Sb Al Sb Al Sb Al Sb Al Sb Al Sb Al Sb Al Sb Al Sb Al Sb Al Sb Al Sb Al Sb Al Sb Al Sb Al Sb Al Sb Al Sb Al Sb Al Sb Al Sb Al Sb Al Sb Al Sb Al Sb Al Sb Al Sb Al Sb Al Sb Be Be O O Be Be O O Be Be O O Be Be O O Be Be O O Be Be O O Be Be O O Be Be O O Be Be O O Be Be O O Be Be O O Be Be O O Be Be O O Be Be O O Be Be O O Be Be O O Be Be O O Be Be O O Be Be O O Be Be O O Be Be O O Be Be O O Be Be O O Be Be O O Be Be O O Be Be O O Be Be O O Be Be O O Be Be O O Be Be O O Be Be O O Be Be O O Be Be O O Be Be O O Be Be O O Be Be O O Be Be O O Be Be O O Be Be O O Be Be O O Be Be O O Be Be O O Be Be O O Be Be O O Be Be O O Be Be O O Be Be O O Be Be O O", "substrate_atoms": 66, "positions_from_the_learned_potential_A": [[4.35, 0.49, 8.13], [2.18, 1.73, 7.32], [2.18, 3.06, 9.65], [0.0, 4.61, 9.78], [4.36, 0.02, 11.94], [2.18, 1.57, 11.9], [2.18, 3.08, 14.1], [0.0, 4.62, 14.1], [0.0, 0.0, 16.28], [2.18, 1.54, 16.28], [2.18, 3.08, 18.46], [0.0, 4.62, 18.46], [0.0, 0.0, 20.64], [2.18, 1.54, 20.64], [2.18, 3.08, 22.82], [0.0, 4.62, 22.82], [4.29, 18.42, 25.09], [2.13, 1.55, 25.06], [2.16, 3.26, 27.16], [0.01, 4.83, 27.34], [4.1, 0.43, 28.58], [1.92, 1.69, 29.22], [4.35, 6.65, 8.13], [2.18, 7.9, 7.32], [2.18, 9.22, 9.65], [0.0, 10.77, 9.78], [4.36, 6.19, 11.94], [2.18, 7.74, 11.9], [2.18, 9.25, 14.1], [0.0, 10.79, 14.1], [0.0, 6.17, 16.28], [2.18, 7.71, 16.28], [2.18, 9.25, 18.46], [0.0, 10.79, 18.46], [0.0, 6.17, 20.64], [2.18, 7.71, 20.64], [2.18, 9.25, 22.82], [0.0, 10.79, 22.82], [0.04, 6.15, 25.03], [2.24, 7.67, 24.91], [2.36, 9.27, 26.97], [0.23, 10.86, 27.02], [0.03, 6.58, 29.45], [2.38, 8.17, 29.31], [4.35, 12.82, 8.13], [2.18, 14.06, 7.32], [2.18, 15.39, 9.65], [0.0, 16.94, 9.78], [4.36, 12.35, 11.94], [2.18, 13.9, 11.9], [2.18, 15.41, 14.1], [0.0, 16.95, 14.1], [0.0, 12.33, 16.28], [2.18, 13.87, 16.28], [2.18, 15.41, 18.46], [0.0, 16.95, 18.46], [0.0, 12.33, 20.64], [2.18, 13.87, 20.64], [2.18, 15.41, 22.82], [0.0, 16.95, 22.82], [4.33, 12.38, 24.89], [2.14, 13.86, 24.98], [1.85, 15.06, 27.32], [4.06, 16.64, 27.29], [3.33, 11.06, 29.71], [1.18, 12.68, 29.15], [3.17, 11.71, 46.26], [0.99, 8.3, 46.26], [1.66, 11.56, 46.44], [3.84, 8.45, 46.44], [3.28, 9.25, 45.17], [1.1, 10.76, 45.17], [1.63, 9.23, 45.14], [3.81, 10.78, 45.14], [3.27, 11.55, 43.76], [1.09, 8.46, 43.76], [1.63, 11.54, 43.78], [3.81, 8.47, 43.78], [3.27, 9.23, 42.44], [1.1, 10.78, 42.44], [1.63, 9.23, 42.44], [3.81, 10.78, 42.44], [3.27, 11.55, 41.09], [1.1, 8.46, 41.09], [1.63, 11.54, 41.09], [3.81, 8.47, 41.09], [3.27, 9.23, 39.74], [1.1, 10.78, 39.74], [1.63, 9.23, 39.74], [3.81, 10.78, 39.74], [3.27, 11.55, 38.39], [1.1, 8.46, 38.39], [1.63, 11.54, 38.39], [3.81, 8.47, 38.39], [3.27, 9.23, 37.04], [1.1, 10.78, 37.04], [1.63, 9.23, 37.04], [3.81, 10.78, 37.04], [3.25, 11.56, 35.72], [1.08, 8.47, 35.73], [1.61, 11.54, 35.68], [3.79, 8.47, 35.67], [3.21, 9.26, 34.38], [1.05, 10.79, 34.39], [1.58, 9.23, 34.37], [3.76, 10.78, 34.29], [3.18, 11.61, 32.99], [1.02, 8.47, 33.02], [1.56, 11.58, 32.98], [3.74, 8.46, 32.95], [3.05, 9.26, 31.72], [0.89, 10.67, 31.91], [1.52, 9.33, 31.82], [3.71, 10.76, 31.55], [3.17, 7.09, 46.26], [0.99, 3.68, 46.26], [1.66, 6.94, 46.44], [3.84, 3.83, 46.44], [3.28, 4.63, 45.17], [1.1, 6.14, 45.17], [1.63, 4.6, 45.14], [3.81, 6.16, 45.14], [3.27, 6.93, 43.76], [1.09, 3.84, 43.76], [1.63, 6.91, 43.78], [3.81, 3.85, 43.78], [3.27, 4.61, 42.44], [1.1, 6.15, 42.44], [1.63, 4.61, 42.44], [3.81, 6.16, 42.44], [3.27, 6.92, 41.09], [1.1, 3.84, 41.09], [1.63, 6.92, 41.09], [3.81, 3.84, 41.09], [3.27, 4.61, 39.74], [1.1, 6.15, 39.74], [1.63, 4.61, 39.74], [3.81, 6.16, 39.74], [3.27, 6.92, 38.39], [1.1, 3.84, 38.39], [1.63, 6.92, 38.39], [3.81, 3.84, 38.39], [3.27, 4.61, 37.04], [1.1, 6.15, 37.04], [1.63, 4.61, 37.04], [3.81, 6.16, 37.04], [3.27, 6.92, 35.74], [1.12, 3.83, 35.71], [1.63, 6.92, 35.68], [3.84, 3.86, 35.68], [3.31, 4.58, 34.35], [1.1, 6.11, 34.39], [1.68, 4.61, 34.34], [3.82, 6.17, 34.3], [3.17, 7.03, 33.17], [1.22, 3.79, 32.97], [1.61, 6.92, 32.97], [3.94, 3.87, 32.96], [3.36, 4.68, 31.76], [1.16, 5.92, 31.84], [1.87, 4.62, 31.7], [4.12, 5.97, 31.19], [3.17, 2.46, 46.26], [0.99, 17.55, 46.26], [1.66, 2.31, 46.44], [3.84, 17.7, 46.44], [3.28, 0.0, 45.17], [1.1, 1.51, 45.17], [1.63, 18.48, 45.14], [3.81, 1.53, 45.14], [3.27, 2.3, 43.76], [1.09, 17.71, 43.76], [1.63, 2.29, 43.78], [3.81, 17.72, 43.78], [3.27, 18.48, 42.44], [1.1, 1.53, 42.44], [1.63, 18.48, 42.44], [3.81, 1.53, 42.44], [3.27, 2.3, 41.09], [1.1, 17.71, 41.09], [1.63, 2.29, 41.09], [3.81, 17.72, 41.09], [3.27, 18.48, 39.74], [1.1, 1.53, 39.74], [1.63, 18.48, 39.74], [3.81, 1.53, 39.74], [3.27, 2.3, 38.39], [1.1, 17.71, 38.39], [1.63, 2.29, 38.39], [3.81, 17.72, 38.39], [3.27, 18.48, 37.04], [1.1, 1.53, 37.04], [1.63, 18.48, 37.04], [3.81, 1.53, 37.04], [3.3, 2.29, 35.71], [1.1, 17.72, 35.72], [1.66, 2.31, 35.69], [3.82, 17.71, 35.71], [3.3, 18.49, 34.41], [1.14, 1.52, 34.37], [1.66, 18.48, 34.38], [3.86, 1.54, 34.37], [3.36, 2.29, 32.98], [1.13, 17.71, 33.02], [1.72, 2.29, 32.98], [3.85, 17.7, 33.06], [3.22, 0.13, 31.96], [1.11, 1.38, 31.75], [1.72, 18.45, 31.75], [3.93, 1.47, 31.74], [3.17, 16.34, 46.26], [0.99, 12.92, 46.26], [1.66, 16.19, 46.44], [3.84, 13.07, 46.44], [3.28, 13.87, 45.17], [1.1, 15.38, 45.17], [1.63, 13.85, 45.14], [3.81, 15.41, 45.14], [3.27, 16.17, 43.76], [1.09, 13.08, 43.76], [1.63, 16.16, 43.78], [3.81, 13.1, 43.78], [3.27, 13.86, 42.44], [1.1, 15.4, 42.44], [1.63, 13.85, 42.44], [3.81, 15.4, 42.44], [3.27, 16.17, 41.09], [1.1, 13.09, 41.09], [1.63, 16.17, 41.09], [3.81, 13.09, 41.09], [3.27, 13.86, 39.74], [1.1, 15.4, 39.74], [1.63, 13.85, 39.74], [3.81, 15.4, 39.74], [3.27, 16.17, 38.39], [1.1, 13.09, 38.39], [1.63, 16.17, 38.39], [3.81, 13.09, 38.39], [3.27, 13.86, 37.04], [1.1, 15.4, 37.04], [1.63, 13.85, 37.04], [3.81, 15.4, 37.04], [3.27, 16.18, 35.72], [1.08, 13.1, 35.72], [1.64, 16.17, 35.7], [3.8, 13.08, 35.68], [3.25, 13.88, 34.4], [1.09, 15.41, 34.4], [1.62, 13.85, 34.35], [3.81, 15.39, 34.36], [3.28, 16.2, 33.01], [1.06, 13.13, 32.99], [1.65, 16.16, 33.03], [3.78, 13.09, 32.97], [3.15, 14.08, 31.9], [0.98, 15.29, 31.9], [1.65, 13.91, 31.69], [3.84, 15.41, 31.7]], "relaxed_positions_A": [[4.35, 0.49, 8.13], [2.18, 1.73, 7.32], [2.18, 3.06, 9.65], [0.0, 4.61, 9.78], [4.36, 0.02, 11.94], [2.18, 1.57, 11.9], [2.18, 3.08, 14.1], [0.0, 4.62, 14.1], [0.0, 0.0, 16.28], [2.18, 1.54, 16.28], [2.18, 3.08, 18.46], [0.0, 4.62, 18.46], [0.0, 0.0, 20.64], [2.18, 1.54, 20.64], [2.18, 3.08, 22.82], [0.0, 4.62, 22.82], [4.34, 18.46, 25.03], [2.16, 1.56, 25.01], [2.12, 3.28, 27.07], [-0.06, 4.8, 27.36], [4.23, 0.44, 28.6], [2.04, 1.78, 29.21], [4.35, 6.65, 8.13], [2.18, 7.9, 7.32], [2.18, 9.22, 9.65], [0.0, 10.77, 9.78], [4.36, 6.19, 11.94], [2.18, 7.74, 11.9], [2.18, 9.25, 14.1], [0.0, 10.79, 14.1], [0.0, 6.17, 16.28], [2.18, 7.71, 16.28], [2.18, 9.25, 18.46], [0.0, 10.79, 18.46], [0.0, 6.17, 20.64], [2.18, 7.71, 20.64], [2.18, 9.25, 22.82], [0.0, 10.79, 22.82], [-0.03, 6.14, 25.03], [2.15, 7.64, 24.91], [2.12, 9.17, 27.03], [-0.05, 10.65, 27.22], [-0.14, 6.61, 29.47], [2.07, 8.01, 29.39], [4.35, 12.82, 8.13], [2.18, 14.06, 7.32], [2.18, 15.39, 9.65], [0.0, 16.94, 9.78], [4.36, 12.35, 11.94], [2.18, 13.9, 11.9], [2.18, 15.41, 14.1], [0.0, 16.95, 14.1], [0.0, 12.33, 16.28], [2.18, 13.87, 16.28], [2.18, 15.41, 18.46], [0.0, 16.95, 18.46], [0.0, 12.33, 20.64], [2.18, 13.87, 20.64], [2.18, 15.41, 22.82], [0.0, 16.95, 22.82], [4.31, 12.27, 25.06], [2.13, 13.81, 24.95], [2.13, 15.18, 27.2], [4.3, 16.75, 27.18], [4.27, 12.08, 29.51], [2.15, 13.53, 29.27], [3.45, 12.18, 46.31], [1.27, 8.77, 46.31], [1.95, 12.03, 46.49], [4.13, 8.92, 46.49], [3.56, 9.72, 45.22], [1.38, 11.23, 45.22], [1.92, 9.69, 45.19], [4.09, 11.25, 45.19], [3.55, 12.02, 43.81], [1.37, 8.93, 43.81], [1.91, 12.0, 43.83], [4.09, 8.94, 43.83], [3.56, 9.7, 42.49], [1.38, 11.24, 42.49], [1.91, 9.7, 42.49], [4.09, 11.25, 42.49], [3.56, 12.01, 41.14], [1.38, 8.93, 41.14], [1.91, 12.01, 41.14], [4.09, 8.93, 41.14], [3.56, 9.7, 39.79], [1.38, 11.24, 39.79], [1.91, 9.7, 39.79], [4.09, 11.25, 39.79], [3.56, 12.01, 38.44], [1.38, 8.93, 38.44], [1.91, 12.01, 38.44], [4.09, 8.93, 38.44], [3.56, 9.7, 37.09], [1.38, 11.24, 37.09], [1.91, 9.7, 37.09], [4.09, 11.25, 37.09], [3.55, 12.01, 35.73], [1.39, 8.93, 35.73], [1.91, 11.99, 35.74], [4.1, 8.94, 35.71], [3.56, 9.7, 34.36], [1.39, 11.25, 34.39], [1.92, 9.69, 34.38], [4.09, 11.25, 34.31], [3.53, 12.11, 32.99], [1.43, 8.95, 32.96], [1.9, 12.08, 33.03], [4.13, 8.95, 32.91], [3.51, 9.87, 31.75], [1.34, 11.21, 31.85], [2.0, 9.87, 31.82], [4.19, 11.29, 31.42], [3.45, 7.55, 46.31], [1.27, 4.14, 46.31], [1.95, 7.4, 46.49], [4.13, 4.29, 46.49], [3.56, 5.09, 45.22], [1.38, 6.6, 45.22], [1.92, 5.07, 45.19], [4.09, 6.62, 45.19], [3.55, 7.39, 43.81], [1.37, 4.3, 43.81], [1.91, 7.38, 43.83], [4.09, 4.31, 43.83], [3.56, 5.08, 42.49], [1.38, 6.62, 42.49], [1.91, 5.07, 42.49], [4.09, 6.62, 42.49], [3.56, 7.39, 41.14], [1.38, 4.31, 41.14], [1.91, 7.38, 41.14], [4.09, 4.31, 41.14], [3.56, 5.08, 39.79], [1.38, 6.62, 39.79], [1.91, 5.07, 39.79], [4.09, 6.62, 39.79], [3.56, 7.39, 38.44], [1.38, 4.31, 38.44], [1.91, 7.38, 38.44], [4.09, 4.31, 38.44], [3.56, 5.08, 37.09], [1.38, 6.62, 37.09], [1.91, 5.07, 37.09], [4.09, 6.62, 37.09], [3.57, 7.39, 35.72], [1.39, 4.31, 35.74], [1.92, 7.38, 35.72], [4.1, 4.34, 35.74], [3.58, 5.08, 34.4], [1.41, 6.62, 34.36], [1.94, 5.09, 34.39], [4.11, 6.65, 34.31], [3.59, 7.41, 32.92], [1.42, 4.27, 33.0], [1.96, 7.4, 32.95], [4.14, 4.3, 33.05], [3.5, 5.11, 31.89], [1.42, 6.48, 31.72], [2.01, 5.07, 31.73], [4.21, 6.46, 31.5], [3.45, 2.93, 46.31], [1.27, 18.01, 46.31], [1.95, 2.78, 46.49], [4.13, 18.16, 46.49], [3.56, 0.47, 45.22], [1.38, 1.98, 45.22], [1.92, 18.94, 45.19], [4.09, 2.0, 45.19], [3.55, 2.77, 43.81], [1.37, 18.17, 43.81], [1.91, 2.76, 43.83], [4.09, 18.19, 43.83], [3.56, 18.95, 42.49], [1.38, 1.99, 42.49], [1.91, 18.94, 42.49], [4.09, 2.0, 42.49], [3.56, 2.76, 41.14], [1.38, 18.18, 41.14], [1.91, 2.76, 41.14], [4.09, 18.18, 41.14], [3.56, 18.95, 39.79], [1.38, 1.99, 39.79], [1.91, 18.94, 39.79], [4.09, 2.0, 39.79], [3.56, 2.76, 38.44], [1.38, 18.18, 38.44], [1.91, 2.76, 38.44], [4.09, 18.18, 38.44], [3.56, 18.95, 37.09], [1.38, 1.99, 37.09], [1.91, 18.94, 37.09], [4.09, 2.0, 37.09], [3.56, 2.78, 35.75], [1.37, 18.19, 35.77], [1.92, 2.78, 35.76], [4.09, 18.18, 35.78], [3.55, 18.97, 34.46], [1.39, 2.01, 34.41], [1.91, 18.97, 34.47], [4.1, 2.01, 34.44], [3.58, 2.75, 33.03], [1.37, 18.2, 33.1], [1.94, 2.76, 33.05], [4.09, 18.19, 33.13], [3.45, 0.59, 32.0], [1.33, 1.85, 31.8], [1.96, 18.92, 31.85], [4.15, 1.94, 31.8], [3.45, 16.8, 46.31], [1.27, 13.39, 46.31], [1.95, 16.65, 46.49], [4.13, 13.54, 46.49], [3.56, 14.34, 45.22], [1.38, 15.85, 45.22], [1.92, 14.32, 45.19], [4.09, 15.87, 45.19], [3.55, 16.64, 43.81], [1.37, 13.55, 43.81], [1.91, 16.63, 43.83], [4.09, 13.56, 43.83], [3.56, 14.32, 42.49], [1.38, 15.87, 42.49], [1.91, 14.32, 42.49], [4.09, 15.87, 42.49], [3.56, 16.64, 41.14], [1.38, 13.55, 41.14], [1.91, 16.63, 41.14], [4.09, 13.56, 41.14], [3.56, 14.32, 39.79], [1.38, 15.87, 39.79], [1.91, 14.32, 39.79], [4.09, 15.87, 39.79], [3.56, 16.64, 38.44], [1.38, 13.55, 38.44], [1.91, 16.63, 38.44], [4.09, 13.56, 38.44], [3.56, 14.32, 37.09], [1.38, 15.87, 37.09], [1.91, 14.32, 37.09], [4.09, 15.87, 37.09], [3.55, 16.64, 35.76], [1.37, 13.55, 35.76], [1.91, 16.64, 35.78], [4.08, 13.54, 35.75], [3.53, 14.35, 34.42], [1.36, 15.88, 34.46], [1.89, 14.33, 34.47], [4.08, 15.87, 34.43], [3.53, 16.68, 33.06], [1.35, 13.63, 33.08], [1.89, 16.68, 33.14], [4.07, 13.59, 33.02], [3.41, 14.56, 31.83], [1.22, 15.83, 31.99], [1.9, 14.49, 31.94], [4.09, 15.94, 31.76]], "largest_force_eV_per_A": 0.075}, "run_times": ["structure search with the learned potential PET-MAD and D3 (258 atoms): 848 s on 16 vCPUs (AMD EPYC).", "r²SCAN+rVV10 potentials and edges of a bulk crystal in our DFT code, 2 runs (2 to 4 atoms): 3 to 8 s each on 16 vCPUs (AMD EPYC).", "HSE06 band edges of a bulk crystal in our DFT code, 2 runs (2 to 4 atoms): 4 to 15 s each on 16 vCPUs (AMD EPYC).", "r²SCAN+rVV10 relaxation of a slab in our DFT code, 4 runs (66 to 258 atoms): 116 to 3,448 s each on 16 vCPUs (AMD EPYC, Intel Xeon).", "r²SCAN+rVV10 single point of a slab in our DFT code, 3 runs (66 to 258 atoms): 116 to 308 s each on 16 vCPUs (Intel Xeon)."]}